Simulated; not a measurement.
{"formula": "Ba2AgAl3", "space_group": "Cm", "property": "plasma frequency and Fermi velocity", "method": {"name": "r²SCAN", "program": "The DFT code and BoltzTraP2 26.3.1", "known_error": "In our tests on 28 metals, its plasma frequencies missed the measured ones by 13% in the median and were mostly too high, most of all in the magnets Fe and FeSn, at 1.7 and 2.6 times the measured."}, "notes": ["BoltzTraP2 interpolated the bands from 319 irreducible k-points. The sums over the Fermi surface are at 300 K, without spin–orbit coupling. The plasma frequency is Drude's, unscreened. All electrons are taken to have one mean free path λ, which isn't calculated. Correlations that make electrons heavier are left out."], "caution": "The crystal's structure or ground state is in some doubt; see the notes after the results.", "values": {"plasma_frequency_eV": 3.06, "rms_fermi_velocity_1e5_m_per_s": 4.2, "resistivity_times_mean_free_path_1e-16_ohm_m2": 25.0, "lowest_plasma_frequency_eV": 1.85, "highest_plasma_frequency_eV": 3.67, "resistivity_times_mean_free_path_along_best_axis_1e-16_ohm_m2": 17.1, "resistivity_times_mean_free_path_along_worst_axis_1e-16_ohm_m2": 56.7}, "structure": {"cell": {"a": 11.986, "b": 4.542, "c": 8.205, "beta": 128.13}, "sites": [["Ba", "2a", 0, 0, 0], ["Ba", "2a", 0.1243, 0, 0.6773], ["Ag", "2a", 0.3363, 0, 0.4795], ["Al", "2a", 0.4262, 0, 0.2532], ["Al", "2a", 0.7088, 0, 0.4307], ["Al", "2a", 0.7824, 0, 0.1723]], "relaxed_in": "r²SCAN", "starting_structure": "a guess, made by putting other elements into a known structure and scaling its cell"}, "ground_state": {"method": "r²SCAN", "program": "dft", "energy_above_hull_meV_per_atom": 46, "magnetic_order": "none"}, "notes_on_the_results": {"notes": ["The plasma frequency is 3.67 eV along b, 3.34 at 13° from a and 1.85 at 13° from the normal to the ab plane, with a root mean square of 3.06. On their own k-mesh, these sums have 0.60 states per eV and atom at the Fermi level.", "The resistivity times λ is 17.1 × 10⁻¹⁶ Ω m² along b, 22.8 at 12° from a and 56.7 at 12° from the normal to the ab plane, with a harmonic mean of 25.0.", "The remaining notes are on the crystal's structure and ground state.", "The crystal's relaxation moved far from the starting structure."]}, "run_times": {"this_property": ["r²SCAN single point with band energies (6 atoms, 288 k-points, bands at 116 k-points): 25 s on 4 vCPUs (AMD EPYC).", "r²SCAN single point with band energies, 2 runs (6 atoms, 288 k-points): 11 s (bands at 319 k-points) and 15 s (bands at 320 k-points) on 16 vCPUs (AMD EPYC).", "BoltzTraP2, band interpolation and Boltzmann transport, 2 runs (6 atoms, 4 bands): 4 s (116 irreducible k-points) and 4 s (319 irreducible k-points) on 4 vCPUs (AMD EPYC).", "Together these used 9.1 vCPU-minutes."]}}